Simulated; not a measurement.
{"series": "Ordered monolayers: R–NH₂ → RNH₂*; bare Pd(111); 4.36 molecules per nm²", "what_changes": "the tail", "about": "These values are gathered from the members' own records, and the series may have further members that aren't given here. A pair of members is compared in the methods that have both. The methods disagree on it if two put it in opposite orders, each by more than any stated margin, and it's otherwise too close to tell if one is within that margin. Signs are counted likewise. A percentage is null where the mean size is within the margin. Agreement between methods doesn't show that they're right.", "quantities": [{"quantity": "the energy of the equation, per molecule, in eV", "methods_and_checks": ["Plane-wave PAW DFT in VASP 6.6.1, at 0 K with no vibrations. rev-vdW-DF2 relaxed the structures, and r²SCAN+rVV10, optB88-vdW and BEEF-vdW are single points on those. These calculations missed our marks against measured monolayers, as their changes of work function are off by 69 to 87%, mostly too negative, and their energies are unchecked. A second, harder search of 55 random layers found a packing over 0.1 eV lower for 3 of them, by up to 0.3 eV (16%). It moved their changes of work function, which depend strongly on the packing, by about 0.14 eV (12%) on average, and by up to 1.6 eV."], "members": [{"member": "R = butyl", "rev-vdW-DF2": -1.16, "r²SCAN+rVV10": -1.29, "optB88-vdW": -1.28, "BEEF-vdW": -0.64}, {"member": "R = phenyl", "note": "Not every molecule has a bond to the face, going by distances. A ring has leant over, and binds the metal through its own carbons, so its values are unlike an upright layer's, which in BEEF-vdW is often the lower.", "rev-vdW-DF2": -1.27, "r²SCAN+rVV10": -1.48, "optB88-vdW": -1.26, "BEEF-vdW": -0.49}, {"member": "R = octyl", "rev-vdW-DF2": -1.48, "r²SCAN+rVV10": -1.62, "optB88-vdW": -1.75, "BEEF-vdW": -0.94}, {"member": "R = dodecyl", "rev-vdW-DF2": -1.81, "r²SCAN+rVV10": -1.97, "optB88-vdW": -2.21, "BEEF-vdW": -1.18}, {"member": "R = octadecyl", "rev-vdW-DF2": -2.36, "r²SCAN+rVV10": -2.5, "optB88-vdW": -2.98, "BEEF-vdW": -1.64}], "agreement": {"margin": 0.1, "all methods": {"on_each_member's_sign": {"agree": 5, "disagree": 0}, "on_each_pair's_order": {"agree": 9, "disagree": 1}}, "r²SCAN+rVV10 against rev-vdW-DF2": {"on_each_member's_sign": {"agree": 5, "disagree": 0}, "on_each_pair's_order": {"agree": 10, "disagree": 0}, "mean_difference": -0.156, "mean_absolute_difference_as_percent_of_the_mean_size": 9.7, "mean_absolute_difference_in_changes_between_members_as_percent_of_their_mean_size": 6.1}, "optB88-vdW against rev-vdW-DF2": {"on_each_member's_sign": {"agree": 5, "disagree": 0}, "on_each_pair's_order": {"agree": 9, "disagree": 0, "too_close_to_tell": 1}, "mean_difference": -0.28, "mean_absolute_difference_as_percent_of_the_mean_size": 17.6, "mean_absolute_difference_in_changes_between_members_as_percent_of_their_mean_size": 52.4}, "BEEF-vdW against rev-vdW-DF2": {"on_each_member's_sign": {"agree": 5, "disagree": 0}, "on_each_pair's_order": {"agree": 9, "disagree": 1}, "mean_difference": 0.638, "mean_absolute_difference_as_percent_of_the_mean_size": 39.5, "mean_absolute_difference_in_changes_between_members_as_percent_of_their_mean_size": 23.8}}}, {"quantity": "the change of work function, in eV", "methods_and_checks": ["Plane-wave PAW DFT in VASP 6.6.1, at 0 K with no vibrations. rev-vdW-DF2 relaxed the structures, and r²SCAN+rVV10, optB88-vdW and BEEF-vdW are single points on those. These calculations missed our marks against measured monolayers, as their changes of work function are off by 69 to 87%, mostly too negative, and their energies are unchecked. A second, harder search of 55 random layers found a packing over 0.1 eV lower for 3 of them, by up to 0.3 eV (16%). It moved their changes of work function, which depend strongly on the packing, by about 0.14 eV (12%) on average, and by up to 1.6 eV."], "members": [{"member": "R = butyl", "rev-vdW-DF2": -2.94, "r²SCAN+rVV10": -2.94, "optB88-vdW": -2.91, "BEEF-vdW": -2.83}, {"member": "R = phenyl", "note": "Not every molecule has a bond to the face, going by distances. A ring has leant over, and binds the metal through its own carbons, so its values are unlike an upright layer's, which in BEEF-vdW is often the lower.", "rev-vdW-DF2": -2.12, "r²SCAN+rVV10": -2.09, "optB88-vdW": -2.08, "BEEF-vdW": -1.97}, {"member": "R = octyl", "rev-vdW-DF2": -2.94, "r²SCAN+rVV10": -2.93, "optB88-vdW": -2.91, "BEEF-vdW": -2.83}, {"member": "R = dodecyl", "rev-vdW-DF2": -2.99, "r²SCAN+rVV10": -2.98, "optB88-vdW": -2.99, "BEEF-vdW": -2.87}, {"member": "R = octadecyl", "rev-vdW-DF2": -2.98, "r²SCAN+rVV10": -2.98, "optB88-vdW": -2.97, "BEEF-vdW": -2.87}], "agreement": {"margin": 0.3, "all methods": {"on_each_member's_sign": {"agree": 5, "disagree": 0}, "on_each_pair's_order": {"agree": 4, "disagree": 0, "too_close_to_tell": 6}}, "r²SCAN+rVV10 against rev-vdW-DF2": {"on_each_member's_sign": {"agree": 5, "disagree": 0}, "on_each_pair's_order": {"agree": 4, "disagree": 0, "too_close_to_tell": 6}, "mean_difference": 0.01, "mean_absolute_difference_as_percent_of_the_mean_size": 0.4, "mean_absolute_difference_in_changes_between_members_as_percent_of_their_mean_size": 3.9}, "optB88-vdW against rev-vdW-DF2": {"on_each_member's_sign": {"agree": 5, "disagree": 0}, "on_each_pair's_order": {"agree": 4, "disagree": 0, "too_close_to_tell": 6}, "mean_difference": 0.022, "mean_absolute_difference_as_percent_of_the_mean_size": 0.8, "mean_absolute_difference_in_changes_between_members_as_percent_of_their_mean_size": 5.6}, "BEEF-vdW against rev-vdW-DF2": {"on_each_member's_sign": {"agree": 5, "disagree": 0}, "on_each_pair's_order": {"agree": 4, "disagree": 0, "too_close_to_tell": 6}, "mean_difference": 0.12, "mean_absolute_difference_as_percent_of_the_mean_size": 4.3, "mean_absolute_difference_in_changes_between_members_as_percent_of_their_mean_size": 5.1}}}]}